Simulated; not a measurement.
{"material": "F-43m TiPtSn(110) on P6₃/mmc BN(0001)", "family": "junctions of semiconductors and insulators", "design": {"substrate": "BN", "film": "TiPtSn", "fit": 1}, "method": "One abrupt interface between two stoichiometric slabs in vacuum, at 0 K, with the film strained to the substrate. Indices are on the axes of each space group's standard setting. Each crystal was relaxed beforehand in r²SCAN+rVV10 in VASP. The learned potential PET-MAD ranked its faces and endings, and with D3 chose the arrangement, and but for magnetic metals and some other magnets set the film's thinning and inner displacements and each slab's far face, which DFT holds as they are. r²SCAN+rVV10 in our DFT code (PAW, 480 eV, dipole correction) relaxed up to 6 Å on each side of the interface, and the same atoms of each slab alone, for up to three pairs of endings. The values are those of the pair with the highest work of separation less the cost of its two cuts, which is the potential's less what the bare slabs gain in DFT. Band edges are those of the unstrained bulk crystals in HSE06, plus any spin–orbit shift from r²SCAN in VASP, lined up by the atoms' potentials in each slab's middle, and followed to the interface along any field there.", "check_against_measurements": {"summary": "The valence offsets were compared with published measurements on 103 pairs, whatever face was measured, and the conduction offsets on 40, many of them derived from measured gaps. They were 0.91 and 0.93 eV off (root mean square). Half of the valence offsets were within 0.38 eV, but 19 missed by over 1 eV, and the worst by 3.9 eV. Sorted afterwards, those with a face that is said to be made neutral by a partly filled plane, or with a warning of a field, did no better than predicting no change, and those with a gap of over 6 eV were about 1.2 eV off. The work and the dipole are unchecked. About a fifth of the library was added after this comparison: most of its magnets, ordered alloys and semimetals, every crystal of over 24 atoms, and those with Pr, Nd or a noble gas.", "properties": {"valence offset": {"bar": "missed, with a mean error in a change of 0.92 eV, against a bar of 0.35 and 1.76 for predicting no change", "least_change_taken_as_resolved": "0.95 eV"}, "conduction offset": {"bar": "missed, with a mean error in a change of 0.70 eV, against a bar of 0.35 and 1.42 for predicting no change", "least_change_taken_as_resolved": "0.95 eV"}}}, "known_limit": "Our DFT code often warns that a k-mesh, which is shifted off Γ, lacks the crystal's symmetry. For 107 bulk crystals with that warning, the HSE06 gaps were within 0.1 eV of VASP's. Its effect on the slabs is untested.", "warnings": ["Nothing tests how far the two crystals would react in time, or whether this interface could be grown. Other faces, endings or oxygen contents can give very different values."], "caution": "Some of these results are doubtful; see the notes after them.", "substrate": {"formula": "BN", "space_group": "P6_3/mmc", "lattice_lengths_A": [2.502, 2.502, 6.471], "face": "(0001)", "cells_in_the_ending": 1, "outer_planes_before_relaxing": "BN, BN at 3.2 Å", "on_the_relaxed_bare_face": "each element's outermost atom lies at a depth of 0.0 Å for B and 0.0 Å for N", "hse06_gap_eV": 5.52, "r2scan_rvv10_gap_without_spin_orbit_coupling_eV": 4.72, "spin_orbit_coupling_included": false, "bare_ionisation_energy_eV": 6.58, "bare_electron_affinity_eV": 1.07}, "film": {"formula": "TiPtSn", "space_group": "F-43m", "lattice_lengths_A": [6.178, 6.178, 6.178], "face": "(110)", "cells_in_the_ending": 1, "outer_planes_before_relaxing": "TiPtSn, TiPtSn at 2.2 Å", "on_the_relaxed_bare_face": "each element's outermost atom lies at a depth of 0.0 Å for Sn, 0.4 Å for Ti and 0.4 Å for Pt", "note": "The lattice lengths are the unstrained crystal's, and the bare levels the strained film's.", "hse06_gap_eV": 1.21, "r2scan_rvv10_gap_without_spin_orbit_coupling_eV": 0.99, "spin_orbit_coupling_included": true, "bare_ionisation_energy_eV": 4.84, "bare_electron_affinity_eV": 3.63}, "fit": "2 cells of TiPtSn(110) on 10 of BN(0001), with [1-10] along [1-100], in 54.2 Å² and 186 atoms; the film is strained by +1.2% and −0.8% in the plane and −0.2% along its normal", "values": {"valence_offset_eV": 2.49, "conduction_offset_eV": -1.82, "work_of_separation_J_per_m2": 0.37, "shortest_distance_across_A": 3.33, "interface_dipole_eV": 0.75, "alignment": "straddling (type I), with the lower conduction edge in TiPtSn and the higher valence edge in TiPtSn"}, "standard_errors": {}, "definitions": {"valence_offset_eV": "The film's valence edge less the substrate's.", "conduction_offset_eV": "The film's conduction edge less the substrate's.", "work_of_separation_J_per_m2": "The energy to part the interface into two relaxed slabs, with the film still strained.", "shortest_distance_across_A": "The shortest distance between an atom of the substrate and one of the film.", "interface_dipole_eV": "How far joining raises the film's levels against the substrate's, from where a common vacuum level puts them."}, "search": ["the learned potential PET-MAD, with D3's dispersion, relaxed 32 placings, and has a work of separation of 0.34 J/m² for this one", "BN ends, before relaxing and in one cell of its face, in BN, BN at 3.2 Å", "TiPtSn ends, before relaxing and in one cell of its face, in TiPtSn, TiPtSn at 2.2 Å"], "other_endings": [], "bonding": "shortest distance across 3.33 Å (Ti–N, the film's atom first); contacts within 1.17 times their covalent radii and 0.7 Å of both atoms' shortest: none", "structure": {"cell_A": [[0.0, 4.334, 0.0], [-12.511, 0.0, 0.0], [0.0, 0.0, 56.0]], "symbols": "B N B N B N B N B N B N B N B N B N B N B N B N B N B N B N B N B N B N B N B N B N B N B N B N B N B N B N B N B N B N B N B N B N B N B N B N B N B N B N B N B N B N B N B N B N B N B N B N B N B N B N B N B N B N B N B N B N B N B N B N Ti Pt Sn Ti Pt Sn Ti Pt Sn Ti Pt Sn Ti Pt Sn Ti Pt Sn Ti Pt Sn Ti Pt Sn Ti Pt Sn Ti Pt Sn Ti Pt Sn Ti Pt Sn Ti Pt Sn Ti Pt Sn Ti Pt Sn Ti Pt Sn Ti Pt Sn Ti Pt Sn Ti Pt Sn Ti Pt Sn Ti Pt Sn Ti Pt Sn", "substrate_atoms": 120, "positions_from_the_learned_potential_A": [[-9.99, 1.44, 6.96], [-8.74, 0.72, 6.96], [-8.77, 0.71, 10.29], [-10.02, 1.44, 10.29], [-10.01, 1.44, 13.66], [-8.76, 0.72, 13.66], [-8.76, 0.72, 16.89], [-10.01, 1.44, 16.89], [-9.97, 1.47, 20.23], [-8.72, 0.75, 20.25], [-8.69, 0.76, 23.63], [-9.94, 1.49, 23.56], [-11.24, 3.61, 6.96], [-9.99, 2.89, 6.96], [-10.02, 2.88, 10.29], [-11.27, 3.6, 10.29], [-11.26, 3.61, 13.66], [-10.01, 2.89, 13.66], [-10.01, 2.89, 16.89], [-11.26, 3.61, 16.89], [-11.22, 3.64, 20.23], [-9.97, 2.91, 20.23], [-9.94, 2.93, 23.55], [-11.19, 3.65, 23.49], [-7.49, 1.44, 6.96], [-6.24, 0.72, 6.96], [-6.27, 0.71, 10.29], [-7.52, 1.44, 10.29], [-7.51, 1.44, 13.66], [-6.26, 0.72, 13.66], [-6.26, 0.72, 16.89], [-7.51, 1.44, 16.89], [-7.47, 1.47, 20.26], [-6.22, 0.75, 20.27], [-6.19, 0.77, 23.81], [-7.44, 1.49, 23.72], [-8.74, 3.61, 6.96], [-7.49, 2.89, 6.96], [-7.52, 2.88, 10.29], [-8.77, 3.6, 10.29], [-8.76, 3.61, 13.66], [-7.51, 2.89, 13.66], [-7.51, 2.89, 16.89], [-8.76, 3.61, 16.89], [-8.72, 3.64, 20.25], [-7.47, 2.91, 20.26], [-7.45, 2.93, 23.76], [-8.69, 3.65, 23.61], [-4.99, 1.44, 6.96], [-3.74, 0.72, 6.96], [-3.76, 0.71, 10.29], [-5.01, 1.44, 10.29], [-5.0, 1.44, 13.66], [-3.75, 0.72, 13.66], [-3.75, 0.72, 16.89], [-5.0, 1.44, 16.89], [-4.96, 1.47, 20.26], [-3.71, 0.75, 20.25], [-3.69, 0.76, 23.61], [-4.94, 1.49, 23.75], [-6.24, 3.61, 6.96], [-4.99, 2.89, 6.96], [-5.01, 2.88, 10.29], [-6.27, 3.6, 10.29], [-6.26, 3.61, 13.66], [-5.0, 2.89, 13.66], [-5.0, 2.89, 16.89], [-6.26, 3.61, 16.89], [-6.22, 3.64, 20.27], [-4.96, 2.91, 20.26], [-4.93, 2.93, 23.76], [-6.19, 3.65, 23.9], [-2.49, 1.44, 6.96], [-1.23, 0.72, 6.96], [-1.26, 0.71, 10.29], [-2.51, 1.44, 10.29], [-2.5, 1.44, 13.66], [-1.25, 0.72, 13.66], [-1.25, 0.72, 16.89], [-2.5, 1.44, 16.89], [-2.46, 1.47, 20.24], [-1.21, 0.75, 20.23], [-1.19, 0.77, 23.49], [-2.44, 1.49, 23.51], [-3.74, 3.61, 6.96], [-2.49, 2.89, 6.96], [-2.51, 2.88, 10.29], [-3.76, 3.6, 10.29], [-3.75, 3.61, 13.66], [-2.5, 2.89, 13.66], [-2.5, 2.89, 16.89], [-3.75, 3.61, 16.89], [-3.71, 3.64, 20.25], [-2.46, 2.91, 20.23], [-2.44, 2.93, 23.52], [-3.69, 3.65, 23.58], [-12.49, 1.44, 6.96], [-11.24, 0.72, 6.96], [-11.27, 0.71, 10.29], [-0.01, 1.44, 10.29], [0.0, 1.44, 13.66], [-11.26, 0.72, 13.66], [-11.26, 0.72, 16.89], [0.0, 1.44, 16.89], [-12.47, 1.47, 20.22], [-11.22, 0.75, 20.22], [-11.19, 0.77, 23.5], [-12.45, 1.49, 23.47], [-1.23, 3.61, 6.96], [-12.49, 2.89, 6.96], [-0.01, 2.88, 10.29], [-1.26, 3.6, 10.29], [-1.25, 3.61, 13.66], [0.0, 2.89, 13.66], [0.0, 2.89, 16.89], [-1.25, 3.61, 16.89], [-1.21, 3.64, 20.23], [-12.47, 2.91, 20.22], [-12.45, 2.93, 23.47], [-1.19, 3.65, 23.49], [-6.17, 3.61, 48.68], [-1.42, 1.44, 48.67], [-3.08, 3.61, 49.04], [-2.92, 1.44, 46.69], [-4.48, 3.61, 46.65], [-6.02, 1.44, 46.6], [-6.04, 3.61, 44.46], [-1.35, 1.44, 44.47], [-2.92, 3.6, 44.48], [-2.91, 1.44, 42.3], [-4.47, 3.6, 42.3], [-6.04, 1.44, 42.3], [-12.29, 3.6, 40.12], [-1.34, 1.44, 40.12], [-2.92, 3.6, 40.12], [-2.91, 1.44, 37.94], [-4.47, 3.6, 37.94], [-6.04, 1.44, 37.94], [-6.04, 3.6, 35.76], [-1.34, 1.44, 35.76], [-2.92, 3.6, 35.76], [-2.91, 1.44, 33.58], [-4.47, 3.6, 33.58], [-6.04, 1.44, 33.58], [-6.04, 3.61, 31.43], [-1.36, 1.44, 31.42], [-2.93, 3.6, 31.39], [-2.91, 1.44, 29.18], [-4.51, 3.61, 29.24], [-6.02, 1.44, 29.27], [-6.17, 3.62, 27.15], [-1.38, 1.43, 27.24], [-3.09, 3.6, 26.89], [-12.43, 3.61, 48.68], [-7.67, 1.44, 48.67], [-9.34, 3.61, 49.04], [-9.18, 1.44, 46.69], [-10.74, 3.61, 46.65], [-12.27, 1.44, 46.6], [-12.3, 3.61, 44.46], [-7.6, 1.44, 44.47], [-9.17, 3.6, 44.48], [-9.17, 1.44, 42.3], [-10.73, 3.6, 42.3], [-12.3, 1.44, 42.3], [-6.04, 3.6, 40.12], [-7.6, 1.44, 40.12], [-9.17, 3.6, 40.12], [-9.17, 1.44, 37.94], [-10.73, 3.6, 37.94], [-12.3, 1.44, 37.94], [-12.29, 3.6, 35.76], [-7.6, 1.44, 35.76], [-9.17, 3.6, 35.76], [-9.17, 1.44, 33.58], [-10.73, 3.6, 33.58], [-12.3, 1.44, 33.58], [-12.3, 3.6, 31.45], [-7.6, 1.44, 31.4], [-9.16, 3.6, 31.41], [-9.16, 1.44, 29.19], [-10.74, 3.6, 29.28], [-12.26, 1.44, 29.32], [-12.43, 3.6, 27.26], [-7.65, 1.45, 27.19], [-9.38, 3.62, 26.89]], "relaxed_positions_A": [[-9.99, 1.44, 6.96], [-8.74, 0.72, 6.96], [-8.77, 0.71, 10.29], [-10.02, 1.44, 10.29], [-10.01, 1.44, 13.66], [-8.76, 0.72, 13.66], [-8.76, 0.72, 16.89], [-10.01, 1.44, 16.89], [-9.97, 1.48, 20.19], [-8.72, 0.75, 20.21], [-8.69, 0.76, 23.55], [-9.94, 1.49, 23.47], [-11.24, 3.61, 6.96], [-9.99, 2.89, 6.96], [-10.02, 2.88, 10.29], [-11.27, 3.6, 10.29], [-11.26, 3.61, 13.66], [-10.01, 2.89, 13.66], [-10.01, 2.89, 16.89], [-11.26, 3.61, 16.89], [-11.23, 3.64, 20.18], [-9.98, 2.92, 20.19], [-9.94, 2.93, 23.48], [-11.19, 3.65, 23.43], [-7.49, 1.44, 6.96], [-6.24, 0.72, 6.96], [-6.27, 0.71, 10.29], [-7.52, 1.44, 10.29], [-7.51, 1.44, 13.66], [-6.26, 0.72, 13.66], [-6.26, 0.72, 16.89], [-7.51, 1.44, 16.89], [-7.47, 1.48, 20.23], [-6.22, 0.75, 20.24], [-6.19, 0.77, 23.68], [-7.44, 1.49, 23.64], [-8.74, 3.61, 6.96], [-7.49, 2.89, 6.96], [-7.52, 2.88, 10.29], [-8.77, 3.6, 10.29], [-8.76, 3.61, 13.66], [-7.51, 2.89, 13.66], [-7.51, 2.89, 16.89], [-8.76, 3.61, 16.89], [-8.72, 3.64, 20.21], [-7.47, 2.92, 20.23], [-7.44, 2.93, 23.64], [-8.69, 3.65, 23.52], [-4.99, 1.44, 6.96], [-3.74, 0.72, 6.96], [-3.76, 0.71, 10.29], [-5.01, 1.44, 10.29], [-5.0, 1.44, 13.66], [-3.75, 0.72, 13.66], [-3.75, 0.72, 16.89], [-5.0, 1.44, 16.89], [-4.97, 1.48, 20.22], [-3.72, 0.75, 20.2], [-3.69, 0.76, 23.51], [-4.93, 1.49, 23.61], [-6.24, 3.61, 6.96], [-4.99, 2.89, 6.96], [-5.01, 2.88, 10.29], [-6.27, 3.6, 10.29], [-6.26, 3.61, 13.66], [-5.0, 2.89, 13.66], [-5.0, 2.89, 16.89], [-6.26, 3.61, 16.89], [-6.22, 3.64, 20.23], [-4.97, 2.92, 20.22], [-4.93, 2.93, 23.62], [-6.18, 3.65, 23.75], [-2.49, 1.44, 6.96], [-1.23, 0.72, 6.96], [-1.26, 0.71, 10.29], [-2.51, 1.44, 10.29], [-2.5, 1.44, 13.66], [-1.25, 0.72, 13.66], [-1.25, 0.72, 16.89], [-2.5, 1.44, 16.89], [-2.47, 1.48, 20.19], [-1.22, 0.75, 20.17], [-1.19, 0.76, 23.43], [-2.44, 1.48, 23.43], [-3.74, 3.61, 6.96], [-2.49, 2.89, 6.96], [-2.51, 2.88, 10.29], [-3.76, 3.6, 10.29], [-3.75, 3.61, 13.66], [-2.5, 2.89, 13.66], [-2.5, 2.89, 16.89], [-3.75, 3.61, 16.89], [-3.72, 3.64, 20.21], [-2.47, 2.92, 20.18], [-2.44, 2.93, 23.44], [-3.69, 3.65, 23.46], [-12.49, 1.44, 6.96], [-11.24, 0.72, 6.96], [-11.27, 0.71, 10.29], [-0.01, 1.44, 10.29], [0.0, 1.44, 13.66], [-11.26, 0.72, 13.66], [-11.26, 0.72, 16.89], [0.0, 1.44, 16.89], [-12.48, 1.48, 20.17], [-11.23, 0.75, 20.18], [-11.19, 0.76, 23.44], [-12.44, 1.48, 23.44], [-1.23, 3.61, 6.96], [-12.49, 2.89, 6.96], [-0.01, 2.88, 10.29], [-1.26, 3.6, 10.29], [-1.25, 3.61, 13.66], [0.0, 2.89, 13.66], [0.0, 2.89, 16.89], [-1.25, 3.61, 16.89], [-1.22, 3.64, 20.18], [-12.48, 2.92, 20.17], [-12.44, 2.93, 23.42], [-1.19, 3.65, 23.43], [-6.2, 3.61, 48.62], [-1.45, 1.45, 48.61], [-3.11, 3.61, 48.97], [-2.95, 1.44, 46.63], [-4.51, 3.61, 46.59], [-6.05, 1.44, 46.54], [-6.07, 3.61, 44.39], [-1.38, 1.44, 44.41], [-2.95, 3.61, 44.42], [-2.94, 1.44, 42.24], [-4.5, 3.61, 42.24], [-6.07, 1.44, 42.24], [-12.33, 3.61, 40.06], [-1.38, 1.44, 40.06], [-2.95, 3.61, 40.06], [-2.94, 1.44, 37.88], [-4.5, 3.61, 37.88], [-6.07, 1.44, 37.88], [-6.07, 3.61, 35.7], [-1.38, 1.44, 35.7], [-2.95, 3.61, 35.7], [-2.94, 1.44, 33.52], [-4.5, 3.61, 33.52], [-6.07, 1.44, 33.52], [-6.08, 3.61, 31.35], [-1.38, 1.44, 31.36], [-2.95, 3.61, 31.33], [-2.95, 1.44, 29.13], [-4.54, 3.61, 29.17], [-6.06, 1.44, 29.2], [-6.13, 3.61, 27.08], [-1.39, 1.44, 27.16], [-3.09, 3.61, 26.84], [-12.46, 3.61, 48.62], [-7.7, 1.45, 48.61], [-9.37, 3.61, 48.97], [-9.21, 1.44, 46.63], [-10.77, 3.61, 46.59], [-12.3, 1.44, 46.54], [-12.33, 3.61, 44.39], [-7.64, 1.44, 44.41], [-9.2, 3.61, 44.42], [-9.2, 1.44, 42.24], [-10.76, 3.61, 42.24], [-12.33, 1.44, 42.24], [-6.07, 3.61, 40.06], [-7.63, 1.44, 40.06], [-9.2, 3.61, 40.06], [-9.2, 1.44, 37.88], [-10.76, 3.61, 37.88], [-12.33, 1.44, 37.88], [-12.33, 3.61, 35.7], [-7.63, 1.44, 35.7], [-9.2, 3.61, 35.7], [-9.2, 1.44, 33.52], [-10.76, 3.61, 33.52], [-12.33, 1.44, 33.52], [-12.34, 3.61, 31.36], [-7.63, 1.44, 31.35], [-9.2, 3.61, 31.34], [-9.19, 1.44, 29.12], [-10.79, 3.61, 29.19], [-12.3, 1.44, 29.23], [-12.39, 3.61, 27.13], [-7.66, 1.44, 27.13], [-9.37, 3.61, 26.83]], "largest_force_eV_per_A": 0.093}, "notes_on_the_results": {"warnings": ["Alone, the slab of TiPtSn has states deep in its gap, as a face that isn't fully reconstructed does. Its bare levels, the dipole and the work may therefore be far from a real surface's, and so may the line-up where the crystals hardly bond."]}, "run_times": ["structure search with the learned potential PET-MAD and D3 (186 atoms): 717 s on 16 vCPUs (AMD EPYC).", "r²SCAN+rVV10 potentials and edges of a bulk crystal in our DFT code, 2 runs (3 to 4 atoms): 3 to 5 s each on 16 vCPUs (AMD EPYC).", "HSE06 band edges of a bulk crystal in our DFT code, 2 runs (3 to 4 atoms): 4 to 8 s each on 16 vCPUs (AMD EPYC).", "r²SCAN+rVV10 relaxation of a slab in our DFT code, 3 runs (66 to 186 atoms): 40 to 1,641 s each on 16 vCPUs (Intel Xeon).", "r²SCAN+rVV10 single point of a slab in our DFT code, 3 runs (66 to 186 atoms): 29 to 337 s each on 16 vCPUs (AMD EPYC, Intel Xeon)."]}